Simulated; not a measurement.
{"material": "Pnma CaZrO₃(100) on P2₁/c La₂Si₂O₇(011)", "family": "junctions of semiconductors and insulators", "design": {"substrate": "La2Si2O7", "film": "CaZrO3", "fit": 1}, "method": "One abrupt interface between two stoichiometric slabs in vacuum, at 0 K, with the film strained to the substrate. Indices are on the axes of each space group's standard setting. Each crystal was relaxed beforehand in r²SCAN+rVV10 in VASP. The learned potential PET-MAD ranked its faces and endings, and with D3 chose the arrangement, and but for magnetic metals and some other magnets set the film's thinning and inner displacements and each slab's far face, which DFT holds as they are. r²SCAN+rVV10 in our DFT code (PAW, 480 eV, dipole correction) relaxed up to 6 Å on each side of the interface, and the same atoms of each slab alone, for up to three pairs of endings. The values are those of the pair with the highest work of separation less the cost of its two cuts, which is the potential's less what the bare slabs gain in DFT. Band edges are those of the unstrained bulk crystals in HSE06, plus any spin–orbit shift from r²SCAN in VASP, lined up by the atoms' potentials in each slab's middle, and followed to the interface along any field there.", "check_against_measurements": {"summary": "The valence offsets were compared with published measurements on 103 pairs, whatever face was measured, and the conduction offsets on 40, many of them derived from measured gaps. They were 0.91 and 0.93 eV off (root mean square). Half of the valence offsets were within 0.38 eV, but 19 missed by over 1 eV, and the worst by 3.9 eV. Sorted afterwards, those with a face that is said to be made neutral by a partly filled plane, or with a warning of a field, did no better than predicting no change, and those with a gap of over 6 eV were about 1.2 eV off. The work and the dipole are unchecked. About a fifth of the library was added after this comparison: most of its magnets, ordered alloys and semimetals, every crystal of over 24 atoms, and those with Pr, Nd or a noble gas.", "properties": {"valence offset": {"bar": "missed, with a mean error in a change of 0.92 eV, against a bar of 0.35 and 1.76 for predicting no change", "least_change_taken_as_resolved": "0.95 eV"}, "conduction offset": {"bar": "missed, with a mean error in a change of 0.70 eV, against a bar of 0.35 and 1.42 for predicting no change", "least_change_taken_as_resolved": "0.95 eV"}}}, "warnings": ["Only those faces of La₂Si₂O₇ that have small cells were tried, so it may have one of lower energy.", "Nothing tests how far the two crystals would react in time, or whether this interface could be grown. Other faces, endings or oxygen contents can give very different values."], "caution": "Some of these results are doubtful; see the notes after them.", "substrate": {"formula": "La2Si2O7", "space_group": "P2_1/c", "lattice_lengths_A": [5.424, 8.746, 14.177], "face": "(011)", "cells_in_the_ending": 1, "outer_planes_before_relaxing": "La, La at 0.4 Å, O₂ at 0.9 Å, O₃ at 1.4 Å (the cut goes through a plane of La₂O, and leaves it partly filled, with La)", "on_the_relaxed_bare_face": "each element's outermost atom lies at a depth of 0.0 Å for La, 0.2 Å for O and 1.2 Å for Si", "hse06_gap_eV": 6.95, "r2scan_rvv10_gap_without_spin_orbit_coupling_eV": 5.57, "spin_orbit_coupling_included": true, "bare_ionisation_energy_eV": 5.21, "bare_electron_affinity_eV": -1.74}, "film": {"formula": "CaZrO3", "space_group": "Pnma", "lattice_lengths_A": [5.766, 7.999, 5.572], "face": "(100)", "cells_in_the_ending": 1, "outer_planes_before_relaxing": "O₂, CaO at 0.9 Å, Zr₂O at 1.2 Å, Ca at 1.5 Å", "on_the_relaxed_bare_face": "each element's outermost atom lies at a depth of 0.0 Å for O, 0.5 Å for Ca and 0.8 Å for Zr", "note": "The lattice lengths are the unstrained crystal's, and the bare levels the strained film's.", "hse06_gap_eV": 5.63, "r2scan_rvv10_gap_without_spin_orbit_coupling_eV": 4.57, "spin_orbit_coupling_included": true, "bare_ionisation_energy_eV": 7.47, "bare_electron_affinity_eV": 1.83}, "fit": "2 cells of CaZrO₃(100) on 1 of La₂Si₂O₇(011), with [001] along [100], in 85.6 Å² and 272 atoms; the film is strained by −1.3% and −2.7% in the plane and +1.5% along its normal", "values": {"valence_offset_eV": -0.07, "conduction_offset_eV": -1.39, "work_of_separation_J_per_m2": 1.23, "shortest_distance_across_A": 2.09, "interface_dipole_eV": 2.18, "alignment": "between types I and II, as the two valence edges are nearly level"}, "standard_errors": {}, "definitions": {"valence_offset_eV": "The film's valence edge less the substrate's.", "conduction_offset_eV": "The film's conduction edge less the substrate's.", "work_of_separation_J_per_m2": "The energy to part the interface into two relaxed slabs, with the film still strained.", "shortest_distance_across_A": "The shortest distance between an atom of the substrate and one of the film.", "interface_dipole_eV": "How far joining raises the film's levels against the substrate's, from where a common vacuum level puts them."}, "search": ["the learned potential PET-MAD, with D3's dispersion, relaxed 32 placings, and has a work of separation of 1.30 J/m² for this one", "La₂Si₂O₇ ends, before relaxing and in one cell of its face, in La, La at 0.4 Å, O₂ at 0.9 Å, O₃ at 1.4 Å (the cut goes through a plane of La₂O, and leaves it partly filled, with La)", "CaZrO₃ ends, before relaxing and in one cell of its face, in O₂, CaO at 0.9 Å, Zr₂O at 1.2 Å, Ca at 1.5 Å"], "other_endings": [], "bonding": "shortest distance across 2.09 Å (Zr–O, the film's atom first); contacts within 1.17 times their covalent radii and 0.7 Å of both atoms' shortest: Zr–O 3.5 per nm² at 2.09–2.24 Å, Ca–O 1.2 per nm² at 2.27 Å, O–La 7.0 per nm² at 2.30–2.76 Å, Ca–La 1.2 per nm² at 3.07 Å", "structure": {"cell_A": [[5.424, 0.0, 0.0], [-0.094, 15.782, 0.0], [0.0, 0.0, 56.0]], "symbols": "La La O O O O O La O Si O O Si O Si Si O O O La O O O O La O O O Si Si O Si O O Si O La O O O O O La La La La O O O O O La O Si O O Si O Si Si O O O La O O O O La O O O Si Si O Si O O Si O La O O O O O La La La La O O O O O La O Si O O Si O Si Si O O O La O O O O La O O O Si Si O Si O O Si O La O O O O O La La O O Ca O Zr Zr O Ca O O O O Ca O Zr Zr O Ca O O O O Ca O Zr Zr O Ca O O O O Ca O Zr Zr O Ca O O O O Ca O Zr Zr O Ca O O O O Ca O Zr Zr O Ca O O O O Ca O Zr Zr O Ca O O O O Ca O Zr Zr O Ca O O O O Ca O Zr Zr O Ca O O O O Ca O Zr Zr O Ca O O O O Ca O Zr Zr O Ca O O O O Ca O Zr Zr O Ca O O O O Ca O Zr Zr O Ca O O O O Ca O Zr Zr O Ca O O", "substrate_atoms": 132, "positions_from_the_learned_potential_A": [[4.16, 8.81, 7.33], [4.36, 2.79, 7.54], [2.6, 10.46, 7.55], [-0.06, 10.71, 7.91], [1.25, 2.45, 7.76], [4.0, 0.8, 8.15], [0.51, 7.66, 7.99], [3.93, 12.67, 8.54], [2.92, 4.25, 8.73], [1.4, 10.67, 8.64], [3.04, 7.55, 8.85], [0.16, 4.46, 8.81], [1.49, 3.54, 8.94], [5.3, 14.54, 9.21], [1.48, 7.85, 9.28], [4.06, 15.57, 9.4], [1.75, 12.05, 9.37], [2.79, 14.56, 9.53], [1.4, 9.43, 9.71], [4.2, 5.78, 10.18], [1.45, 2.93, 10.48], [1.0, 6.94, 10.51], [4.53, 12.32, 10.63], [4.27, 0.71, 10.74], [1.28, 13.65, 11.12], [3.96, 10.02, 11.7], [2.75, 4.85, 11.87], [3.74, 7.36, 11.95], [1.52, 3.78, 11.87], [4.14, 11.61, 12.01], [0.16, 4.64, 12.15], [4.21, 0.27, 12.29], [-0.08, 15.01, 12.64], [2.79, 12.22, 12.68], [3.97, 8.76, 12.69], [2.75, 15.26, 12.72], [1.4, 6.82, 12.84], [-0.04, 11.92, 13.01], [1.87, 2.88, 13.16], [4.5, 1.54, 13.25], [5.34, 8.67, 13.58], [2.75, 8.84, 13.79], [4.08, 3.81, 13.98], [1.36, 0.88, 14.14], [4.07, 13.66, 14.42], [1.35, 10.73, 14.58], [2.68, 5.7, 14.77], [0.09, 5.87, 14.98], [0.93, 13.0, 15.31], [3.55, 11.66, 15.4], [0.04, 2.62, 15.55], [4.02, 7.72, 15.72], [2.58, 15.06, 15.84], [1.45, 5.78, 15.87], [2.63, 2.32, 15.88], [-0.01, 15.32, 15.92], [1.21, 14.27, 16.26], [5.3, 9.88, 16.37], [1.28, 2.92, 16.56], [3.94, 10.74, 16.67], [1.74, 7.15, 16.67], [2.71, 9.69, 16.78], [1.45, 4.51, 16.87], [4.11, 0.99, 17.36], [1.22, 13.83, 17.83], [0.89, 2.11, 17.9], [4.54, 7.59, 17.94], [4.11, 11.64, 18.01], [1.32, 8.71, 18.48], [3.98, 5.18, 18.97], [2.71, 0.0, 19.06], [3.69, 2.54, 19.17], [1.39, 14.73, 19.17], [4.15, 6.77, 19.28], [0.03, 15.59, 19.47], [4.12, 11.21, 19.58], [5.34, 10.16, 19.92], [2.79, 7.38, 19.96], [3.97, 3.91, 19.97], [2.75, 10.42, 20.0], [1.4, 1.97, 20.12], [5.38, 7.08, 20.29], [1.78, 13.81, 20.44], [4.4, 12.47, 20.53], [5.34, 3.82, 20.86], [2.75, 3.99, 21.07], [3.98, 14.75, 21.26], [1.26, 11.81, 21.42], [4.07, 8.82, 21.7], [1.35, 5.88, 21.86], [2.68, 0.85, 22.05], [0.09, 1.02, 22.26], [0.93, 8.15, 22.59], [3.55, 6.81, 22.68], [-0.05, 13.55, 22.83], [4.02, 2.88, 23.0], [2.58, 10.21, 23.12], [1.44, 0.9, 23.11], [2.58, 13.32, 23.04], [-0.02, 10.45, 23.19], [1.21, 9.43, 23.56], [5.29, 5.07, 23.7], [1.23, 13.84, 23.8], [3.91, 5.9, 23.96], [1.63, 2.35, 23.78], [2.67, 4.87, 23.84], [1.37, 15.44, 24.12], [4.04, 11.95, 24.71], [1.14, 9.0, 25.16], [0.96, 12.93, 25.07], [3.96, 3.02, 25.4], [3.96, 6.6, 25.46], [1.34, 3.85, 25.51], [3.76, 0.57, 26.26], [2.53, 10.92, 26.34], [3.58, 13.69, 26.43], [1.16, 10.08, 26.46], [4.38, 2.09, 26.64], [5.33, 11.06, 26.52], [4.0, 5.81, 26.98], [-0.03, 5.07, 27.07], [3.76, 2.41, 28.11], [4.35, 14.99, 26.95], [2.64, 5.01, 27.06], [1.47, 12.85, 27.4], [0.55, 2.0, 26.66], [1.1, 9.13, 27.77], [3.93, 7.05, 28.05], [0.51, 14.97, 26.79], [4.02, 15.3, 28.52], [1.33, 7.03, 27.14], [1.89, 0.74, 28.0], [5.22, 10.78, 48.67], [5.24, 7.0, 48.67], [0.74, 12.83, 48.15], [2.8, 8.88, 48.3], [3.47, 6.96, 47.9], [3.45, 10.8, 47.9], [3.16, 12.83, 48.37], [0.65, 8.89, 47.65], [1.71, 11.31, 46.63], [1.69, 14.35, 46.63], [4.27, 10.49, 46.08], [4.29, 7.26, 46.08], [3.14, 12.84, 45.25], [1.16, 8.89, 45.25], [0.62, 6.9, 44.97], [0.6, 10.86, 44.97], [-0.06, 12.83, 44.73], [3.39, 8.88, 44.59], [2.2, 11.34, 43.75], [2.18, 14.33, 43.76], [4.95, 10.4, 43.19], [4.96, 7.37, 43.2], [0.64, 12.82, 42.38], [2.69, 8.88, 42.29], [3.3, 6.91, 42.03], [3.28, 10.86, 42.03], [3.87, 12.83, 41.77], [0.49, 8.89, 41.68], [1.61, 11.31, 40.86], [1.59, 14.34, 40.86], [4.33, 10.39, 40.27], [4.35, 7.37, 40.27], [3.18, 12.83, 39.45], [1.18, 8.89, 39.36], [0.59, 6.91, 39.1], [0.57, 10.86, 39.1], [-0.05, 12.83, 38.85], [3.38, 8.88, 38.75], [2.23, 11.32, 37.94], [2.21, 14.35, 37.94], [4.95, 10.4, 37.34], [4.96, 7.37, 37.34], [0.64, 12.82, 36.53], [2.69, 8.88, 36.43], [3.3, 6.91, 36.18], [3.28, 10.86, 36.18], [3.87, 12.83, 35.92], [0.49, 8.89, 35.83], [1.61, 11.31, 35.01], [1.59, 14.34, 35.01], [4.32, 10.35, 34.42], [4.36, 7.37, 34.4], [3.14, 12.82, 33.65], [1.21, 8.89, 33.49], [0.59, 6.93, 33.19], [0.52, 10.82, 33.28], [5.34, 12.8, 33.1], [3.39, 8.81, 32.83], [2.27, 11.31, 32.15], [2.17, 14.28, 32.12], [4.97, 10.48, 31.48], [4.92, 7.41, 31.46], [0.57, 12.87, 30.82], [2.92, 8.96, 30.36], [3.27, 6.88, 30.2], [3.17, 10.99, 30.41], [3.97, 12.78, 29.9], [0.63, 8.99, 29.98], [1.51, 11.38, 29.41], [1.45, 14.52, 29.4], [5.27, 2.89, 48.67], [5.2, 14.89, 48.67], [0.78, 4.94, 48.15], [2.85, 0.99, 48.3], [3.42, 14.85, 47.9], [3.49, 2.91, 47.9], [3.21, 4.94, 48.37], [0.7, 1.0, 47.65], [1.76, 3.42, 46.63], [1.73, 6.46, 46.63], [4.32, 2.6, 46.08], [4.24, 15.15, 46.08], [3.18, 4.94, 45.25], [1.21, 0.99, 45.25], [0.57, 14.79, 44.97], [0.64, 2.97, 44.97], [-0.02, 4.94, 44.73], [3.43, 0.98, 44.59], [2.25, 3.45, 43.75], [2.23, 6.44, 43.76], [4.99, 2.51, 43.19], [4.92, 15.26, 43.2], [0.69, 4.93, 42.38], [2.73, 0.99, 42.29], [3.25, 14.8, 42.03], [3.32, 2.96, 42.03], [3.91, 4.94, 41.77], [0.53, 1.0, 41.68], [1.66, 3.42, 40.86], [1.64, 6.45, 40.86], [4.37, 2.5, 40.27], [4.3, 15.26, 40.27], [3.22, 4.94, 39.45], [1.23, 1.0, 39.36], [0.54, 14.8, 39.1], [0.61, 2.97, 39.1], [-0.0, 4.94, 38.85], [3.43, 0.99, 38.75], [2.28, 3.43, 37.94], [2.26, 6.45, 37.94], [4.99, 2.51, 37.34], [4.92, 15.26, 37.34], [0.69, 4.93, 36.53], [2.73, 0.99, 36.43], [3.25, 14.8, 36.18], [3.32, 2.96, 36.18], [3.91, 4.94, 35.92], [0.53, 1.0, 35.83], [1.66, 3.42, 35.01], [1.64, 6.45, 35.01], [4.39, 2.48, 34.46], [4.3, 15.3, 34.45], [3.21, 4.98, 33.54], [1.16, 1.0, 33.27], [0.52, 14.75, 33.33], [0.58, 3.06, 33.27], [-0.02, 4.98, 32.95], [3.44, 1.04, 32.9], [2.18, 3.42, 32.02], [2.3, 6.56, 32.05], [4.79, 2.59, 31.61], [4.84, 15.09, 31.61], [0.63, 4.83, 30.54], [2.93, 0.92, 30.55], [3.25, 14.65, 30.35], [3.23, 2.98, 30.16], [3.83, 4.92, 30.07], [0.68, 1.02, 30.81], [1.37, 2.82, 29.47], [1.41, 6.73, 29.4]], "relaxed_positions_A": [[4.16, 8.81, 7.33], [4.36, 2.79, 7.54], [2.6, 10.46, 7.55], [-0.06, 10.71, 7.91], [1.25, 2.45, 7.76], [4.0, 0.8, 8.15], [0.51, 7.66, 7.99], [3.93, 12.67, 8.54], [2.92, 4.25, 8.73], [1.4, 10.67, 8.64], [3.04, 7.55, 8.85], [0.16, 4.46, 8.81], [1.49, 3.54, 8.94], [5.3, 14.54, 9.21], [1.48, 7.85, 9.28], [4.06, 15.57, 9.4], [1.75, 12.05, 9.37], [2.79, 14.56, 9.53], [1.4, 9.43, 9.71], [4.2, 5.78, 10.18], [1.45, 2.93, 10.48], [1.0, 6.94, 10.51], [4.53, 12.32, 10.63], [4.27, 0.71, 10.74], [1.28, 13.65, 11.12], [3.96, 10.02, 11.7], [2.75, 4.85, 11.87], [3.74, 7.36, 11.95], [1.52, 3.78, 11.87], [4.14, 11.61, 12.01], [0.16, 4.64, 12.15], [4.21, 0.27, 12.29], [-0.08, 15.01, 12.64], [2.79, 12.22, 12.68], [3.97, 8.76, 12.69], [2.75, 15.26, 12.72], [1.4, 6.82, 12.84], [-0.04, 11.92, 13.01], [1.87, 2.88, 13.16], [4.5, 1.54, 13.25], [5.34, 8.67, 13.58], [2.75, 8.84, 13.79], [4.08, 3.81, 13.98], [1.36, 0.88, 14.14], [4.07, 13.66, 14.42], [1.35, 10.73, 14.58], [2.68, 5.7, 14.77], [0.09, 5.87, 14.98], [0.93, 13.0, 15.31], [3.55, 11.66, 15.4], [0.04, 2.62, 15.55], [4.02, 7.72, 15.72], [2.58, 15.06, 15.84], [1.45, 5.78, 15.87], [2.63, 2.32, 15.88], [-0.01, 15.32, 15.92], [1.21, 14.27, 16.26], [5.3, 9.88, 16.37], [1.28, 2.92, 16.56], [3.94, 10.74, 16.67], [1.74, 7.15, 16.67], [2.71, 9.69, 16.78], [1.45, 4.51, 16.87], [4.11, 0.99, 17.36], [1.22, 13.83, 17.83], [0.89, 2.11, 17.9], [4.54, 7.59, 17.94], [4.11, 11.64, 18.01], [1.32, 8.71, 18.48], [3.98, 5.18, 18.97], [2.71, 0.0, 19.06], [3.69, 2.54, 19.17], [1.39, 14.73, 19.17], [4.15, 6.77, 19.28], [0.03, 15.59, 19.47], [4.12, 11.21, 19.58], [5.34, 10.16, 19.92], [2.79, 7.38, 19.96], [3.97, 3.91, 19.97], [2.75, 10.42, 20.0], [1.4, 1.97, 20.12], [5.38, 7.08, 20.29], [1.78, 13.81, 20.44], [4.4, 12.47, 20.53], [5.34, 3.82, 20.86], [2.75, 3.99, 21.07], [3.98, 14.75, 21.26], [1.26, 11.81, 21.42], [4.07, 8.82, 21.7], [1.35, 5.88, 21.86], [2.68, 0.85, 22.05], [0.09, 1.02, 22.26], [0.93, 8.15, 22.59], [3.55, 6.81, 22.68], [-0.05, 13.55, 22.83], [4.02, 2.88, 23.0], [2.58, 10.21, 23.12], [1.44, 0.91, 23.11], [2.58, 13.32, 23.05], [-0.02, 10.45, 23.2], [1.21, 9.43, 23.55], [5.3, 5.08, 23.73], [1.23, 13.85, 23.8], [3.91, 5.91, 23.97], [1.63, 2.35, 23.79], [2.68, 4.86, 23.85], [1.37, 15.45, 24.13], [4.03, 11.95, 24.68], [1.14, 8.99, 25.16], [0.95, 12.94, 25.08], [3.98, 3.03, 25.41], [3.93, 6.62, 25.47], [1.34, 3.86, 25.52], [3.78, 0.57, 26.27], [2.52, 10.92, 26.34], [3.58, 13.69, 26.44], [1.16, 10.07, 26.45], [4.38, 2.09, 26.65], [5.33, 11.07, 26.52], [4.0, 5.83, 26.99], [-0.01, 5.11, 27.06], [3.76, 2.41, 28.12], [4.35, 14.99, 26.96], [2.65, 5.01, 27.08], [1.47, 12.83, 27.4], [0.56, 2.01, 26.7], [1.09, 9.13, 27.77], [3.93, 7.06, 28.08], [0.51, 14.97, 26.82], [4.01, 15.3, 28.54], [1.35, 7.05, 27.14], [1.9, 0.74, 28.02], [5.22, 10.77, 48.7], [5.24, 6.99, 48.69], [0.74, 12.82, 48.18], [2.8, 8.87, 48.32], [3.47, 6.96, 47.92], [3.45, 10.79, 47.92], [3.16, 12.82, 48.39], [0.65, 8.88, 47.68], [1.71, 11.3, 46.66], [1.69, 14.34, 46.66], [4.27, 10.48, 46.11], [4.29, 7.25, 46.11], [3.14, 12.83, 45.27], [1.16, 8.88, 45.28], [0.62, 6.89, 45.0], [0.6, 10.85, 45.0], [-0.06, 12.82, 44.76], [3.39, 8.87, 44.62], [2.2, 11.33, 43.78], [2.18, 14.32, 43.78], [4.95, 10.39, 43.22], [4.96, 7.36, 43.22], [0.64, 12.82, 42.4], [2.69, 8.87, 42.31], [3.3, 6.9, 42.05], [3.28, 10.85, 42.05], [3.87, 12.82, 41.8], [0.49, 8.88, 41.7], [1.61, 11.3, 40.89], [1.59, 14.33, 40.89], [4.33, 10.39, 40.29], [4.35, 7.36, 40.29], [3.18, 12.82, 39.48], [1.18, 8.88, 39.38], [0.59, 6.9, 39.13], [0.57, 10.85, 39.13], [-0.05, 12.82, 38.87], [3.38, 8.87, 38.78], [2.23, 11.31, 37.96], [2.21, 14.34, 37.96], [4.95, 10.39, 37.37], [4.96, 7.36, 37.37], [0.64, 12.82, 36.55], [2.69, 8.87, 36.46], [3.3, 6.9, 36.2], [3.28, 10.85, 36.2], [3.87, 12.82, 35.95], [0.49, 8.88, 35.85], [1.61, 11.3, 35.04], [1.59, 14.33, 35.04], [4.32, 10.34, 34.45], [4.36, 7.36, 34.43], [3.14, 12.81, 33.68], [1.21, 8.88, 33.51], [0.58, 6.93, 33.2], [0.52, 10.81, 33.3], [5.34, 12.79, 33.13], [3.39, 8.8, 32.84], [2.26, 11.31, 32.17], [2.16, 14.28, 32.15], [4.97, 10.47, 31.51], [4.92, 7.41, 31.48], [0.57, 12.86, 30.85], [2.91, 8.95, 30.39], [3.27, 6.87, 30.21], [3.16, 10.98, 30.43], [3.97, 12.77, 29.94], [0.63, 8.99, 29.98], [1.5, 11.37, 29.44], [1.45, 14.52, 29.44], [5.27, 2.88, 48.7], [5.2, 14.88, 48.69], [0.78, 4.93, 48.18], [2.85, 0.98, 48.32], [3.42, 14.85, 47.92], [3.49, 2.9, 47.92], [3.21, 4.93, 48.39], [0.7, 0.99, 47.68], [1.76, 3.41, 46.66], [1.73, 6.45, 46.66], [4.32, 2.59, 46.11], [4.24, 15.15, 46.11], [3.18, 4.94, 45.27], [1.21, 0.99, 45.28], [0.57, 14.79, 45.0], [0.64, 2.96, 45.0], [-0.02, 4.93, 44.76], [3.43, 0.98, 44.62], [2.25, 3.44, 43.78], [2.23, 6.43, 43.78], [4.99, 2.5, 43.22], [4.92, 15.25, 43.22], [0.69, 4.93, 42.4], [2.73, 0.98, 42.31], [3.25, 14.79, 42.05], [3.32, 2.96, 42.05], [3.91, 4.93, 41.8], [0.53, 0.99, 41.7], [1.66, 3.41, 40.89], [1.64, 6.44, 40.89], [4.37, 2.5, 40.29], [4.3, 15.25, 40.29], [3.22, 4.93, 39.48], [1.23, 0.99, 39.38], [0.54, 14.79, 39.13], [0.61, 2.96, 39.13], [-0.0, 4.93, 38.87], [3.42, 0.98, 38.78], [2.28, 3.42, 37.96], [2.26, 6.45, 37.96], [4.99, 2.5, 37.37], [4.92, 15.25, 37.37], [0.69, 4.93, 36.55], [2.73, 0.98, 36.46], [3.25, 14.79, 36.2], [3.32, 2.96, 36.2], [3.91, 4.93, 35.95], [0.53, 0.99, 35.85], [1.66, 3.41, 35.04], [1.64, 6.44, 35.04], [4.39, 2.47, 34.48], [4.3, 15.3, 34.49], [3.2, 4.98, 33.56], [1.16, 0.99, 33.29], [0.51, 14.74, 33.35], [0.58, 3.05, 33.29], [-0.02, 4.97, 32.98], [3.43, 1.03, 32.92], [2.19, 3.41, 32.04], [2.3, 6.55, 32.08], [4.8, 2.58, 31.62], [4.83, 15.08, 31.64], [0.63, 4.82, 30.54], [2.94, 0.91, 30.57], [3.25, 14.64, 30.37], [3.24, 2.97, 30.17], [3.84, 4.91, 30.09], [0.68, 0.99, 30.82], [1.37, 2.79, 29.5], [1.41, 6.74, 29.42]], "largest_force_eV_per_A": 0.012}, "notes_on_the_results": {"warnings": ["Alone, the slab of La₂Si₂O₇ has states deep in its gap, as a face that isn't fully reconstructed does. Its bare levels, the dipole and the work may therefore be far from a real surface's, and so may the line-up where the crystals hardly bond.", "The joined cell has rearranged, moving an atom of La in La₂Si₂O₇ by 1.6 Å, and another search could end elsewhere."]}, "run_times": ["structure search with the learned potential PET-MAD and D3 (272 atoms): 1,067 s on 16 vCPUs (AMD EPYC).", "r²SCAN+rVV10 potentials and edges of a bulk crystal in our DFT code, 2 runs (20 to 44 atoms): 6 to 11 s each on 16 vCPUs (AMD EPYC).", "HSE06 band edges of a bulk crystal in our DFT code, 2 runs (20 to 44 atoms): 19 to 22 s each on 60 vCPUs (AMD EPYC).", "r²SCAN+rVV10 relaxation of a slab in our DFT code, 4 runs (132 to 272 atoms): 176 to 4,347 s each on 16 vCPUs (AMD EPYC, Intel Xeon).", "r²SCAN+rVV10 single point of a slab in our DFT code, 3 runs (132 to 272 atoms): 67 to 739 s each on 16 vCPUs (AMD EPYC, Intel Xeon)."]}